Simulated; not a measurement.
{"material": "amorphous La₅₆Si₄₄ oxynitride with 11% N", "family": "silicate, aluminate and oxynitride glasses", "design": {"Al": 0, "Mg": 0, "Sr": 0, "La": 56, "Y": 0, "Sc": 0, "Ta": 0, "Ti": 0, "nitrogen": 11}, "nominal_atomic_percent": {"La": 21.29, "Si": 16.73, "O": 55.16, "N": 6.82}, "method": "One small cell of this glass, which a learned potential quenched from the melt. r²SCAN in the DFT code relaxed the atoms without spin, in a cell whose volume the potential had set, and HSE06 was run on the result. A gap lies between a cell's highest filled and lowest empty levels at Γ, so tail and defect states count. The formation energy is from the elements' crystals and O₂ and N₂ molecules, with no correction. The quench is many orders of magnitude faster than any real melt's, and the glass has no hydrogen or pores, so a deposited film may be denser or lighter. This composition may crystallise, unmix or lose nitrogen when it is really melted.", "check_against_measurements": "None of these values has been checked against measurements.", "atoms_in_the_cell": {"La": 17, "N": 5, "O": 44, "Si": 13}, "shows_crystalline_order": false, "formation_energy_ev_per_atom": -3.196, "r2scan_gap_ev": 3.426, "hse06_gap_ev": 4.354, "relaxation": {"converged": true, "steps": 7, "energy_change_ev": -0.111, "largest_force_left_ev_per_angstrom": 0.041}, "structure_from_the_learned_potential": {"cubic_cell_side_angstrom": 10.564, "positions_angstrom": {"La": [[7.251, 6.549, 6.697], [7.552, 2.378, 1.483], [2.412, 2.647, 7.1], [8.187, 8.412, 9.844], [5.43, 0.833, 9.641], [8.633, 2.461, 8.104], [3.937, 1.509, 2.944], [5.153, 5.449, 2.427], [6.072, 9.185, 2.717], [1.257, 6.075, 9.724], [3.757, 8.438, 7.408], [5.439, 4.521, 9.458], [8.893, 6.075, 2.955], [2.026, 8.53, 3.021], [10.424, 5.167, 6.485], [0.009, 2.374, 3.885], [1.496, 10.405, 10.154]], "N": [[7.721, 9.119, 5.808], [6.889, 2.631, 9.647], [10.525, 9.217, 6.266], [4.3, 3.75, 0.846], [9.659, 4.306, 9.757]], "O": [[3.903, 9.344, 9.751], [9.406, 6.611, 0.52], [2.24, 3.315, 3.354], [9.182, 6.968, 5.234], [6.829, 6.873, 3.251], [3.772, 6.71, 9.408], [7.561, 4.83, 1.128], [5.991, 3.075, 3.255], [4.095, 1.874, 5.523], [5.742, 0.34, 4.24], [2.296, 7.933, 0.631], [4.519, 4.09, 7.345], [0.144, 2.844, 6.207], [7.427, 6.061, 9.392], [1.579, 4.825, 7.913], [8.272, 9.264, 1.473], [5.579, 0.074, 6.871], [1.591, 3.746, 0.123], [3.047, 4.789, 5.309], [8.991, 0.806, 2.903], [1.536, 7.943, 8.166], [5.84, 4.727, 5.128], [2.502, 8.823, 5.412], [3.762, 9.727, 2.696], [4.767, 6.58, 6.41], [10.194, 9.412, 9.11], [5.023, 7.574, 1.038], [2.896, 6.051, 3.049], [6.76, 2.254, 5.751], [5.92, 0.637, 1.267], [1.303, 0.426, 4.54], [9.655, 8.869, 3.676], [0.591, 5.166, 4.123], [2.605, 1.476, 0.973], [9.572, 7.223, 7.961], [7.678, 0.033, 8.351], [0.352, 9.871, 1.645], [0.028, 1.783, 9.764], [8.289, 3.893, 4.09], [3.434, 2.278, 9.271], [2.056, 0.141, 7.223], [6.356, 8.439, 8.037], [8.243, 4.525, 6.968], [9.994, 3.048, 1.576]], "Si": [[5.51, 1.138, 5.594], [1.456, 10.031, 5.846], [6.818, 3.467, 4.614], [8.513, 5.352, 10.421], [2.177, 4.849, 3.869], [6.975, 9.714, 7.171], [0.043, 8.491, 7.821], [3.82, 7.884, 10.554], [0.011, 3.166, 0.061], [4.479, 5.04, 6.066], [9.468, 9.921, 2.378], [9.231, 8.634, 5.281], [3.019, 2.871, 0.211]]}}, "structure_relaxed_by_dft": {"cubic_cell_side_angstrom": 10.564, "positions_angstrom": {"La": [[7.268, 6.554, 6.727], [7.551, 2.365, 1.455], [2.414, 2.641, 7.081], [8.212, 8.427, 9.847], [5.413, 0.845, 9.603], [8.641, 2.477, 8.117], [3.941, 1.516, 2.948], [5.182, 5.441, 2.357], [6.084, 9.179, 2.689], [1.283, 6.049, 9.727], [3.752, 8.411, 7.432], [5.444, 4.54, 9.422], [8.889, 6.05, 2.954], [2.024, 8.511, 3.044], [10.452, 5.174, 6.471], [0.024, 2.358, 3.882], [1.504, 10.419, 10.178]], "N": [[7.729, 9.087, 5.853], [6.86, 2.627, 9.637], [10.539, 9.19, 6.266], [4.276, 3.785, 0.804], [9.629, 4.295, 9.752]], "O": [[3.879, 9.356, 9.758], [9.388, 6.604, 0.534], [2.257, 3.311, 3.376], [9.165, 6.962, 5.231], [6.839, 6.881, 3.208], [3.788, 6.725, 9.426], [7.524, 4.843, 1.109], [5.979, 3.067, 3.224], [4.102, 1.846, 5.484], [5.764, 0.327, 4.206], [2.294, 7.928, 0.654], [4.528, 4.051, 7.317], [0.19, 2.873, 6.188], [7.427, 6.086, 9.391], [1.594, 4.789, 7.936], [8.282, 9.263, 1.47], [5.595, 0.079, 6.846], [1.563, 3.769, 0.149], [3.04, 4.794, 5.322], [8.983, 0.794, 2.899], [1.54, 7.928, 8.163], [5.829, 4.731, 5.098], [2.53, 8.83, 5.435], [3.736, 9.718, 2.681], [4.776, 6.561, 6.431], [10.21, 9.424, 9.105], [5.017, 7.607, 1.045], [2.944, 6.03, 3.038], [6.756, 2.253, 5.715], [5.943, 0.61, 1.218], [1.3, 0.419, 4.568], [9.638, 8.867, 3.686], [0.622, 5.205, 4.096], [2.583, 1.503, 1.001], [9.575, 7.225, 7.984], [7.695, 0.049, 8.341], [0.354, 9.852, 1.67], [10.551, 1.781, 9.834], [8.276, 3.898, 4.098], [3.343, 2.27, 9.272], [2.045, 0.125, 7.257], [6.334, 8.47, 8.062], [8.263, 4.54, 7.0], [9.991, 3.101, 1.616]], "Si": [[5.527, 1.124, 5.562], [1.475, 10.025, 5.869], [6.796, 3.466, 4.586], [8.501, 5.363, 10.417], [2.195, 4.852, 3.862], [6.979, 9.722, 7.191], [0.049, 8.484, 7.831], [3.803, 7.907, 0.002], [10.548, 3.187, 0.095], [4.482, 5.024, 6.056], [9.468, 9.912, 2.386], [9.233, 8.623, 5.291], [2.987, 2.888, 0.216]]}}, "run_times": ["a learned potential's quench at 7 K/ps in LAMMPS, 4 melts to a run, 4 runs (400 to 402 atoms): 2,734 to 4,361 s each on 4 vCPUs (AMD EPYC).", "a learned potential's quench of 6 small cells in LAMMPS (79 atoms): 230 s on 4 vCPUs (AMD EPYC).", "r²SCAN relaxation, 6 runs (79 to 84 atoms): 66 to 125 s each on 16 vCPUs (Intel Xeon).", "r²SCAN single point, 6 runs (79 to 84 atoms): 8 to 15 s each on 16 vCPUs (Intel Xeon).", "HSE06 single point, 6 runs (79 to 84 atoms): 17 to 55 s each on 16 vCPUs (AMD EPYC, Intel Xeon)."]}